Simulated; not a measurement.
{"material": "P4₂/mnm RuO₂(110) on Cmce Ba₂PdF₆(100)", "family": "metals on semiconductors and insulators", "design": {"substrate": "Ba2PdF6", "film": "RuO2", "fit": 1}, "method": "One abrupt interface between two stoichiometric slabs in vacuum, at 0 K, with the film strained to the substrate. Indices are on the axes of each space group's standard setting. Each crystal was relaxed beforehand in r²SCAN+rVV10 in VASP. The learned potential PET-MAD ranked its faces and endings, and with D3 chose the arrangement, and but for magnetic metals and some other magnets set the film's thinning and inner displacements and each slab's far face, which DFT holds as they are. r²SCAN+rVV10 in our DFT code (PAW, 480 eV, dipole correction) relaxed up to 6 Å on each side of the interface, and the same atoms of each slab alone, for up to three pairs of endings. The values are those of the pair with the highest work of separation less the cost of its two cuts, which is the potential's less what the bare slabs gain in DFT. Band edges are those of the unstrained bulk crystals in HSE06, plus any spin–orbit shift from r²SCAN in VASP, lined up by the atoms' potentials in each slab's middle, and followed to the interface along any field there.", "check_against_measurements": {"summary": "The barriers were compared with published measurements on 249 pairs, whatever face was measured and with a pair's two barriers related by its measured gap, and were 0.45 eV off for electrons and 0.53 for holes (root mean square), with the largest misses on wide gaps. Their differences between two substrates under one metal beat predicting none, though for electrons only narrowly without the gaps of over 5 eV, but those between two metals on one substrate didn't: they were 0.44 eV off against 0.38, though 70% of those measured at 0.2 eV or more had the right sign. The works were compared with those of 62 pairs, mostly from liquid drops on ceramics or glass and then raised by 28% (the median by which the solid metals' calculated surface energies exceed their liquids' measured surface tensions), and were 0.76 J/m² too high on average, most of all on nitrides, SiC and diamond, and their differences were worse than predicting none (1.04 against 0.54 J/m²). The dipole is unchecked. Where two metals' barriers were calculated to differ by 0.65 eV or more, the measured difference was typically a third of that, so a ranking of metals is the calculation's, and may not hold in real contacts. The 25 electron barriers that were calculated at 0.6 eV or less, with 1.5 eV or more for holes, were 0.5 eV too low on average. About a fifth of the library was added after this comparison: most of its magnets, ordered alloys and semimetals, every crystal of over 24 atoms, and those with Pr, Nd or a noble gas. Eleven electron barriers with those metals, seven of them Cr's, were then 0.77 eV off, or 0.43 without Cr on BN, which was 2.2 eV too low. Three more were stopped unfinished.", "properties": {"electron barrier": {"bar": "missed, with an error in a change of substrate of 0.63 eV, against a bar of 0.40 and 1.31 for predicting no change", "least_change_taken_as_resolved": "0.65 eV"}, "hole barrier": {"bar": "missed, with an error in a change of substrate of 0.80 eV, against a bar of 0.40 and 1.71 for predicting no change", "least_change_taken_as_resolved": "0.8 eV"}}, "failed": {"a barrier's change between two metals on one substrate": "an error of 0.44 eV, against a bar of 0.40 and 0.38 for predicting no change", "work of separation": "an error in a change of 1.04 J/m², against a bar of 0.45 and 0.54 for predicting no change"}}, "known_limit": "Against measurements of liquid metals on crystals with a gap, this method's works of separation did worse than predicting no change. They are those of ideal, clean faces, and can be many times the measured ones, above all on diamond, SiC and nitrides. Our DFT code often warns that a k-mesh, which is shifted off Γ, lacks the crystal's symmetry. For 107 bulk crystals with that warning, the HSE06 gaps were within 0.1 eV of VASP's. Its effect on the slabs is untested.", "warnings": ["Nothing tests how far the two crystals would react in time, or whether this interface could be grown. Other faces, endings or oxygen contents can give very different values."], "caution": "Some of these results are doubtful; see the notes after them.", "substrate": {"formula": "Ba2PdF6", "space_group": "Cmce", "lattice_lengths_A": [17.05, 6.141, 6.14], "face": "(100)", "cells_in_the_ending": 1, "outer_planes_before_relaxing": "F₂, Ba₂ at 1.5 Å, F₄ at 2.9 Å (the cut goes through a plane of F₄, and leaves it partly filled, with F₂)", "on_the_relaxed_bare_face": "each element's outermost atom lies at a depth of 0.0 Å for F, 1.0 Å for Ba and 3.7 Å for Pd", "hse06_gap_eV": 4.02, "r2scan_rvv10_gap_without_spin_orbit_coupling_eV": 2.19, "spin_orbit_coupling_included": true, "bare_ionisation_energy_eV": 7.15, "bare_electron_affinity_eV": 3.13}, "film": {"formula": "RuO2", "space_group": "P4_2/mnm", "lattice_lengths_A": [4.469, 4.469, 3.11], "face": "(110)", "cells_in_the_ending": 1, "outer_planes_before_relaxing": "O, Ru₂O₂ at 1.2 Å, O at 2.5 Å", "on_the_relaxed_bare_face": "each element's outermost atom lies at a depth of 0.0 Å for O and 1.1 Å for Ru", "note": "The lattice lengths are the unstrained crystal's, and the bare levels the strained film's.", "bare_work_function_eV": 5.5}, "fit": "2 cells of RuO₂(110) on 1 of Ba₂PdF₆(100), with [1-10] along [001], in 37.7 Å² and 102 atoms; the film is strained by −1.3% and −2.8% in the plane and +0.8% along its normal", "values": {"electron_barrier_eV": 1.7, "hole_barrier_eV": 2.32, "work_of_separation_J_per_m2": 1.95, "shortest_distance_across_A": 2.03, "interface_dipole_eV": 0.67}, "standard_errors": {}, "definitions": {"electron_barrier_eV": "The substrate's conduction edge less the Fermi level.", "hole_barrier_eV": "The Fermi level less the substrate's valence edge.", "work_of_separation_J_per_m2": "The energy to part the interface into two relaxed slabs, with the film still strained.", "shortest_distance_across_A": "The shortest distance between an atom of the substrate and one of the film.", "interface_dipole_eV": "How far joining raises the film's levels against the substrate's, from where a common vacuum level puts them."}, "search": ["the learned potential PET-MAD, with D3's dispersion, relaxed 32 placings, and has a work of separation of 1.83 J/m² for this one", "Ba₂PdF₆ ends, before relaxing and in one cell of its face, in F₂, Ba₂ at 1.5 Å, F₄ at 2.9 Å (the cut goes through a plane of F₄, and leaves it partly filled, with F₂)", "RuO₂ ends, before relaxing and in one cell of its face, in O, Ru₂O₂ at 1.2 Å, O at 2.5 Å"], "other_endings": [], "bonding": "shortest distance across 2.03 Å (Ru–F, the film's atom first); contacts within 1.17 times their covalent radii and 0.7 Å of both atoms' shortest: Ru–F 5.3 per nm² at 2.03 Å, O–Ba 15.9 per nm² at 2.85–3.27 Å, Ru–Ba 5.3 per nm² at 3.50 Å", "structure": {"cell_A": [[6.14, 0.0, 0.0], [0.0, 6.141, 0.0], [0.0, 0.0, 51.2]], "symbols": "F F Ba Ba F F F F Pd Pd F F F F Ba Ba F F F F Ba Ba F F F F Pd Pd F F F F Ba Ba F F F F Ba Ba F F F F Pd Pd F F F F Ba Ba F F O Ru Ru O O O O Ru Ru O O O O Ru Ru O O O O Ru Ru O O O O Ru Ru O O O O Ru Ru O O O O Ru Ru O O O O Ru Ru O O O", "substrate_atoms": 54, "positions_from_the_learned_potential_A": [[4.66, 4.65, 6.7], [1.49, 1.49, 6.69], [3.07, 6.14, 7.92], [0.01, 3.07, 7.92], [4.07, 4.06, 9.33], [5.14, 1.0, 9.26], [2.09, 2.08, 9.32], [1.0, 5.14, 9.26], [3.07, 3.07, 10.7], [0.0, 0.0, 10.67], [2.08, 2.09, 12.09], [0.99, 5.16, 12.09], [4.06, 4.05, 12.09], [5.15, 0.98, 12.09], [3.07, 0.0, 13.42], [0.0, 3.07, 13.42], [4.6, 1.57, 14.94], [1.53, 1.5, 14.94], [1.53, 4.57, 14.94], [4.6, 4.64, 14.94], [3.07, 3.07, 16.47], [0.0, 0.0, 16.47], [4.06, 0.98, 17.8], [5.15, 4.05, 17.8], [2.08, 5.16, 17.8], [0.99, 2.09, 17.8], [3.07, 0.0, 19.21], [0.0, 3.07, 19.21], [2.08, 5.16, 20.61], [0.99, 2.09, 20.61], [4.06, 0.98, 20.61], [5.15, 4.05, 20.61], [3.07, 3.07, 21.94], [0.0, 0.0, 21.94], [4.6, 4.64, 23.47], [1.53, 4.57, 23.47], [1.53, 1.5, 23.47], [4.6, 1.57, 23.47], [3.07, 0.0, 25.0], [0.0, 3.07, 25.0], [4.1, 4.1, 26.41], [5.13, 1.01, 26.39], [2.13, 2.13, 26.31], [0.97, 5.18, 26.34], [3.06, 3.1, 27.76], [0.01, 0.03, 27.76], [2.03, 2.09, 29.12], [1.03, 5.18, 29.14], [4.0, 4.07, 29.22], [5.18, 1.01, 29.19], [3.12, 0.06, 30.48], [6.09, 3.13, 30.46], [1.48, 1.53, 31.81], [1.59, 4.6, 31.81], [1.55, 1.56, 44.51], [4.62, 1.56, 43.2], [1.55, 3.09, 43.38], [5.79, 3.1, 43.35], [3.44, 3.1, 43.34], [1.54, 1.56, 42.08], [4.62, 1.56, 41.32], [1.55, 1.56, 40.14], [4.62, 3.1, 40.1], [2.73, 3.1, 40.12], [0.36, 3.1, 40.12], [4.62, 1.56, 38.87], [1.55, 1.56, 38.18], [4.61, 1.56, 36.9], [1.54, 3.1, 36.95], [5.8, 3.1, 36.92], [3.43, 3.1, 36.93], [1.55, 1.56, 35.72], [4.61, 1.56, 34.96], [1.54, 1.56, 33.83], [4.6, 3.1, 33.69], [2.72, 3.09, 33.76], [0.36, 3.09, 33.77], [4.6, 1.56, 32.46], [1.55, 4.63, 44.51], [4.62, 4.63, 43.2], [1.55, 0.02, 43.38], [5.79, 0.03, 43.35], [3.44, 0.03, 43.34], [1.54, 4.63, 42.08], [4.62, 4.63, 41.32], [1.55, 4.63, 40.14], [4.62, 0.02, 40.1], [2.73, 0.03, 40.12], [0.36, 0.03, 40.12], [4.62, 4.63, 38.87], [1.55, 4.63, 38.18], [4.61, 4.63, 36.9], [1.54, 0.02, 36.95], [5.8, 0.03, 36.92], [3.43, 0.03, 36.93], [1.55, 4.63, 35.72], [4.61, 4.63, 34.96], [1.55, 4.62, 33.83], [4.62, 0.03, 33.69], [2.73, 0.02, 33.75], [0.37, 0.02, 33.77], [4.62, 4.63, 32.46]], "relaxed_positions_A": [[4.66, 4.65, 6.7], [1.49, 1.49, 6.69], [3.07, 6.14, 7.92], [0.01, 3.07, 7.92], [4.07, 4.06, 9.33], [5.14, 1.0, 9.26], [2.09, 2.08, 9.32], [1.0, 5.14, 9.26], [3.07, 3.07, 10.7], [0.0, 0.0, 10.67], [2.08, 2.09, 12.09], [0.99, 5.16, 12.09], [4.06, 4.05, 12.09], [5.15, 0.98, 12.09], [3.07, 0.0, 13.42], [0.0, 3.07, 13.42], [4.6, 1.57, 14.94], [1.53, 1.5, 14.94], [1.53, 4.57, 14.94], [4.6, 4.64, 14.94], [3.07, 3.07, 16.47], [0.0, 0.0, 16.47], [4.06, 0.98, 17.8], [5.15, 4.05, 17.8], [2.08, 5.16, 17.8], [0.99, 2.09, 17.8], [3.07, 0.0, 19.21], [0.0, 3.07, 19.21], [2.08, 5.16, 20.61], [0.99, 2.09, 20.61], [4.06, 0.98, 20.61], [5.15, 4.05, 20.61], [3.07, 3.07, 21.94], [0.0, 0.0, 21.94], [4.6, 4.64, 23.47], [1.53, 4.57, 23.47], [1.53, 1.5, 23.47], [4.6, 1.57, 23.47], [3.07, 0.0, 25.0], [0.0, 3.07, 25.0], [4.08, 4.08, 26.37], [5.14, 1.0, 26.36], [2.12, 2.13, 26.3], [0.96, 5.18, 26.31], [3.05, 3.09, 27.74], [0.02, 0.02, 27.74], [2.03, 2.1, 29.1], [1.03, 5.18, 29.11], [3.99, 4.06, 29.19], [5.21, 1.0, 29.18], [3.13, 0.06, 30.48], [6.09, 3.13, 30.48], [1.5, 1.54, 31.78], [1.59, 4.61, 31.78], [1.54, 1.56, 44.47], [4.61, 1.57, 43.17], [1.54, 3.1, 43.35], [5.78, 3.1, 43.31], [3.44, 3.1, 43.31], [1.54, 1.57, 42.05], [4.61, 1.56, 41.29], [1.54, 1.57, 40.1], [4.61, 3.1, 40.06], [2.73, 3.1, 40.09], [0.36, 3.1, 40.08], [4.61, 1.56, 38.83], [1.54, 1.56, 38.14], [4.61, 1.56, 36.85], [1.54, 3.1, 36.92], [5.8, 3.1, 36.88], [3.43, 3.1, 36.88], [1.54, 1.56, 35.69], [4.61, 1.56, 34.92], [1.54, 1.56, 33.81], [4.59, 3.1, 33.64], [2.72, 3.09, 33.75], [0.35, 3.1, 33.72], [4.6, 1.57, 32.41], [1.54, 4.63, 44.47], [4.61, 4.64, 43.17], [1.54, 0.03, 43.35], [5.78, 0.03, 43.31], [3.44, 0.03, 43.31], [1.54, 4.64, 42.05], [4.61, 4.63, 41.29], [1.54, 4.64, 40.1], [4.61, 0.03, 40.06], [2.73, 0.03, 40.09], [0.36, 0.03, 40.08], [4.61, 4.63, 38.83], [1.54, 4.63, 38.14], [4.61, 4.63, 36.85], [1.54, 0.03, 36.92], [5.8, 0.03, 36.88], [3.43, 0.03, 36.88], [1.54, 4.63, 35.69], [4.61, 4.64, 34.93], [1.55, 4.63, 33.81], [4.63, 0.03, 33.64], [2.74, 0.03, 33.72], [0.36, 0.02, 33.75], [4.62, 4.64, 32.41]], "largest_force_eV_per_A": 0.052}, "notes_on_the_results": {"warnings": ["Ba₂PdF₆'s bare levels, and so the dipole, are those of its partly filled plane, and may be far from a real surface's. So may the line-up, where the crystals hardly bond.", "The joined cell has rearranged, moving an atom of F in Ba₂PdF₆ by 3.0 Å, and another search could end elsewhere.", "Alone, the slab of Ba₂PdF₆ has rearranged, moving an atom of F by 2.6 Å. Its bare levels are that slab's, and the work is measured against it."]}, "run_times": ["structure search with the learned potential PET-MAD and D3 (102 atoms): 172 s on 16 vCPUs (AMD EPYC).", "r²SCAN+rVV10 potentials and edges of a bulk crystal in our DFT code (18 atoms): 8 s on 16 vCPUs (AMD EPYC).", "HSE06 band edges of a bulk crystal in our DFT code (18 atoms): 13 s on 16 vCPUs (AMD EPYC).", "r²SCAN+rVV10 relaxation of a slab in our DFT code, 3 runs (48 to 102 atoms): 59 to 742 s each on 16 vCPUs (Intel Xeon).", "r²SCAN+rVV10 single point of a slab in our DFT code, 3 runs (48 to 102 atoms): 32 to 557 s each on 16 vCPUs (AMD EPYC, Intel Xeon)."]}